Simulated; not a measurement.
{"formula": "SrGe2As2", "space_group": "P4_2mc", "property": "Bader charges", "method": {"name": "r²SCAN+rVV10, with Bader's analysis of the density", "program": "our DFT code", "known_error": "In our tests on over 100 crystals, our DFT code's and VASP's mean charges of an element differed by 0.01 e in the median, and by about 0.3 e at most, in perchlorates, where our DFT code's match a calculation with all the electrons."}, "notes": ["A Bader charge is not an oxidation state: in a salt it's usually smaller, and in an alloy it also counts how the atoms share the space.", "Our own script averages the atoms' charges, and gives any maximum of the density on a bond between two like atoms of a non-metal or metalloid to those atoms."], "caution": "The crystal's structure or ground state is in some doubt; see the notes after the results.", "values": {"mean_charges_e": {"Sr": 1.48, "Ge": 0.22, "As": -0.96}, "mean_basin_volumes_Å3": {"Sr": 20.7, "Ge": 20.8, "As": 31.4}}, "structure": {"cell": {"a": 7.699, "c": 8.442}, "sites": [["Sr", "2a", 0, 0, 0], ["Sr", "2c", 0, 0.5, 0.0228], ["Ge", "4e", 0.1624, 0.5, 0.6095], ["Ge", "4e", 0.3331, 0.5, 0.365], ["As", "8f", 0.2264, 0.239, 0.7567]], "relaxed_in": "r²SCAN+rVV10", "starting_structure": "a guess, made by putting other elements into another crystal's structure, and relaxing or resizing it with learned potentials"}, "ground_state": {"method": "r²SCAN+rVV10", "program": "our DFT code", "energy_above_hull_meV_per_atom": 28, "magnetic_order": "none"}, "notes_on_the_results": {"notes": ["The remaining notes are on the crystal's structure and ground state.", "In r²SCAN+rVV10, a gap as narrow as this crystal's is often half the real one, or less."]}, "run_times": {"this_property": ["Our DFT code, r²SCAN+rVV10 single point with Bader charges (20 atoms, 5×5×5 k-mesh): 27 s on 16 vCPUs (AMD EPYC)."]}}